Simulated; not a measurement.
{"formula": "Tb4OsBr4", "space_group": "C2/c", "property": "orbital make-up of the electronic states", "method": {"name": "r²SCAN+rVV10, with Löwdin's projections of the states", "program": "our DFT code", "known_error": "In our tests on 61 crystals, our DFT code and VASP agreed within 0.05 eV on a centre and 1 point on a share nine times in ten, but another choice of orbitals often changes a share by 10 to 60% of itself, and typically moves a centre by 0.1 eV, or by 0.3 for an early metal's d and 0.7 for a metal's p."}, "notes": ["Our DFT code projects the states on free atoms' orbitals, made orthogonal by Löwdin's method, and our own script averages over energy, so counts and shares are approximate.", "A shell's centre is the mean energy of the middle 80% of its filled states, over all its element's atoms, and its marks are the means around their 10% and 90% points. Its count includes its share of the bonds, so a formally empty shell has one too.", "Energies are from the valence-band top, and states are counted down to −12 eV, or −17 for Tb 5d and Br 4p. A shell may have gaps between its marks, so its centre is a mean and needn't be a level. Weight in a distant band can pull a mark far out, and the centre too.", "The shares of the highest filled and the lowest empty state are means over any states that are degenerate with them. Those within 0.3 eV can differ, since a flatter band nearby can outweigh that state.", "The rest of the states lies in shells that aren't named, such as most elements' outer s, or in no orbital, as between the atoms. Most metals' empty p shells aren't projected on, so their neighbours' counts and shares take in part of that weight.", "The d shell of Tb is wide enough to take in part of the neighbours' states, so its weight in the filled states can be too high.", "These states are calculated without spin–orbit coupling, which would split Br 4p and Os 5d.", "The remaining notes are on the crystal's structure and ground state.", "Tb is calculated as trivalent, with its 4f electrons held in the core, so their moment and levels are left out. Its PAW file is pslibrary's, regenerated with an added f projector that was set by agreement with VASP.", "With spin–orbit coupling a gap in r²SCAN+rVV10 is usually too narrow, so it needn't be nearer the real one than the gap without.", "The ground state's values with spin–orbit coupling are our DFT code's without it, plus the changes that VASP finds in r²SCAN, since our DFT code can't add it with our PAW files that hold 4f electrons in the core."], "caution": "The crystal's structure or ground state is in some doubt; see the notes after the results.", "structure": {"cell": {"a": 12.574, "b": 12.449, "c": 6.536, "beta": 90.89}, "sites": [["Tb", "8f", 0.0766, 0.1757, 0.4906], ["Tb", "8f", 0.1744, 0.0767, 0.009], ["Os", "4e", 0, 0.9952, 0.25], ["Br", "8f", 0.1168, 0.3038, 0.0867], ["Br", "8f", 0.1952, 0.3884, 0.5888]], "relaxed_in": "r²SCAN+rVV10", "starting_structure": "a guess, made by putting other elements into another crystal's structure, and relaxing or resizing it with learned potentials"}, "values": {"filled_shells": {"Tb 5d": {"electrons_per_atom": 2.0, "centre_eV": -2.6, "lower_mark_eV": -6.1, "upper_mark_eV": -0.3}, "Os 5d": {"electrons_per_atom": 6.9, "centre_eV": -2.37, "lower_mark_eV": -2.9, "upper_mark_eV": -1.7}, "Br 4p": {"electrons_per_atom": 5.4, "centre_eV": -5.6, "lower_mark_eV": -6.6, "upper_mark_eV": -4.5}}, "shares_within_0.3_eV_of_the_valence_band_top_percent": {"Tb 5d": 84, "Br 4p": 2, "the rest": 14}, "shares_within_0.3_eV_of_the_conduction_band_bottom_percent": {"Tb 5d": 77, "Os 5d": 10, "Br 4p": 3, "the rest": 10}, "shares_of_the_highest_filled_state_percent": {"Tb 5d": 86, "Br 4p": 1, "the rest": 13}, "shares_of_the_lowest_empty_state_percent": {"Tb 5d": 80, "Os 5d": 7, "Br 4p": 2, "the rest": 11}}, "ground_state": {"method": "r²SCAN+rVV10", "program": "our DFT code", "energy_above_hull_meV_per_atom": 0, "magnetic_order_without_4f_moments": "none"}, "notes_on_the_results": {"notes": ["The remaining notes are on the crystal's structure and ground state.", "The ground state's band edges weren't searched for again with spin–orbit coupling, so its gap with that may be too wide.", "At its size, the gap in r²SCAN+rVV10 is typically 20 to 40% too narrow, by our tests, and can be under half the real one."]}, "run_times": {"this_property": ["Our DFT code, r²SCAN+rVV10 single point with density of states (18 atoms, 80 k-points, 441-point k-mesh for the density of states): 86 s on 16 vCPUs (Intel Xeon)."]}}